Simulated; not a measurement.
{"formula": "CaHf4(PO4)6", "space_group": "R-3", "property": "elastic stiffness", "method": {"name": "r²SCAN, from the stresses under strains of about 1% with the atoms relaxed, at 0 K", "program": "dft", "known_error": "In our tests of r²SCAN on semiconductors and insulators without moments, the bulk modulus was typically 6% from the measured one (167 crystals), and the shear modulus 4%, mostly too high (57)."}, "notes": ["The constants are the independent ones, in Voigt's notation, with x along a and y in the plane of a and b.", "The first three moduli are a polycrystal's, as Hill's means of Reuss's and Voigt's bounds, and they give the sound speeds and the Debye temperature. The hydrostatic bulk modulus is a single crystal's, in the limit of zero pressure. The minimum conductivity is Cahill's estimate of what vibrations alone would carry in the same solid fully disordered, at high temperature, and isn't the crystal's.", "An elastically stable crystal can still have unstable vibrations.", "The values leave out spin–orbit coupling.", "The remaining notes are on the crystal's structure and ground state.", "The gap in r²SCAN is typically 20 to 30% too narrow, by our tests."], "values": {"bulk_modulus_GPa": 90.7, "shear_modulus_GPa": 48.0, "young_modulus_GPa": 122, "poisson_ratio": 0.27, "elastically_stable": true, "elastic_constants_GPa": {"C11": 148, "C12": 41.5, "C13": 76.7, "C33": 134, "C44": 63.3, "C14": -11.3, "C15": 0.6}, "density_g_per_cm3": 4.35, "hydrostatic_bulk_modulus_GPa": 90.3, "bulk_modulus_bounds_GPa": [90.3, 91.0], "shear_modulus_bounds_GPa": [44.5, 51.5], "universal_anisotropy_index": 0.8, "bulk_over_shear_modulus": 1.89, "young_moduli_along_x_y_z_GPa": [102, 102, 71.8], "linear_compressibilities_along_x_y_z_per_TPa": [4.23, 4.23, 2.62], "longitudinal_sound_speed_km_per_s": 5.96, "transverse_sound_speed_km_per_s": 3.32, "mean_sound_speed_km_per_s": 3.7, "debye_temperature_K": 452, "minimum_lattice_thermal_conductivity_W_per_m_K": 1.2}, "structure": {"cell": {"a": 8.798, "c": 22.595}, "sites": [["Ca", "3a", 0, 0, 0], ["Hf", "6c", 0, 0, 0.1482], ["Hf", "6c", 0, 0, 0.3602], ["P", "18f", 0.0096, 0.2923, 0.7474], ["O", "18f", 0.0064, 0.1958, 0.8043], ["O", "18f", 0.0097, 0.8282, 0.9162], ["O", "18f", 0.0438, 0.2131, 0.4088], ["O", "18f", 0.0456, 0.2099, 0.6938]], "relaxed_in": "r²SCAN", "starting_structure": "a guess, made by putting other elements into another crystal's structure, and relaxing or resizing it with learned potentials"}, "ground_state": {"method": "r²SCAN", "program": "dft", "energy_above_hull_meV_per_atom": 0, "magnetic_order": "none"}, "run_times": {"this_property": ["r²SCAN relaxation in a fixed cell for the elastic constants, 5 runs (35 atoms, 50 k-points): from 11 s (1 step) to 63 s (6 steps) on 16 vCPUs (AMD EPYC), summing to 4.2 min."]}}